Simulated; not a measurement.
{"formula": "Ba2MgSb2", "space_group": "Ibam", "property": "phonon spectrum", "method": {"name": "harmonic phonons by finite displacements in r²SCAN+rVV10", "program": "The DFT code for the forces and phonopy 4.13 for the interpolation, with our own scripts for the force constants and sums", "known_error": "In our tests of r²SCAN on insulators without moments, the highest optical frequency at Γ, without any longitudinal shift, was typically 1.3% from the measured one (91 crystals) and the entropy at 298 K 1.2% (62), with nine in ten within about 6 and 4%, but one soft polar mode was 30% too low."}, "notes": ["The force constants are from frozen waves at 5 distinct wavevectors, on a superlattice that is at least 14 Å across.", "The LO–TO splitting is from Born charges and ε∞ found by perturbation theory with r²SCAN.", "The sums over the modes are given whether or not the crystal survives to each temperature, and leave out anharmonicity and thermal expansion.", "An instability between the calculated wavevectors could be missed, as could a weak one to a uniform strain.", "The Debye temperature is that of a Debye spectrum with the same mean frequency, and can lie far from the usual one, which rests on the sound waves.", "The dispersion's lines are in the reciprocal axes of the conventional cell, and run from Γ up to the wave that doubles the primitive cell. A point with * is interpolated, which is least sure for the lowest branches, and can make a real mode imaginary. At ζ = 0 the longitudinal modes have their shift for that direction.", "Wavevectors q are in the reciprocal axes of the conventional cell. After ≡ comes the shortest equivalent one.", "The values leave out spin–orbit coupling.", "The remaining notes are on the crystal's structure and ground state.", "Without spin–orbit coupling, a narrow gap in r²SCAN+rVV10 of a compound of Sb, Te, Hg or Tl can be too wide as well as too narrow."], "structure": {"cell": {"a": 7.424, "b": 14.312, "c": 7.047}, "sites": [["Ba", "8j", 0.1887, 0.3589, 0], ["Mg", "4a", 0, 0, 0.25], ["Sb", "8j", 0.2141, 0.1128, 0]], "relaxed_in": "r²SCAN+rVV10", "starting_structure": "a guess, made by putting other elements into another crystal's structure, and relaxing or resizing it with learned potentials"}, "values": {"has_imaginary_modes": false, "highest_frequency_cm-1": 269, "optical_frequencies_at_gamma_cm-1": [57, 58, 61, 62, 68, 68, 72, 78, 79, 81, 81, 83, 83, 89, 91, 93, 104, 110, 111, 112, 129, 218, 224, 228, 245, 249, 265], "frequencies_at_zone_boundary_cm-1": {"q = (0, 0, 1) ≡ (0, 1, 0)": [27, 27, 34, 51, 53, 55, 66, 67, 70, 78, 79, 82, 82, 84, 87, 88, 89, 90, 98, 100, 101, 104, 114, 136, 218, 224, 228, 253, 255, 268], "q = (1/2, 1/2, 0)": [38, 38, 40, 45, 47, 54, 60, 66, 70, 75, 77, 77, 86, 88, 89, 92, 93, 94, 94, 100, 110, 112, 116, 138, 218, 224, 229, 242, 257, 268], "q = (1/2, 0, 1/2)": [43, 43, 49, 49, 61, 61, 62, 62, 67, 67, 76, 76, 83, 83, 90, 90, 96, 96, 102, 102, 108, 108, 131, 131, 225, 225, 248, 248, 249, 249], "q = (0, 1/2, 1/2)": [44, 44, 50, 50, 59, 59, 65, 65, 70, 70, 78, 78, 83, 83, 88, 88, 92, 92, 97, 97, 105, 105, 129, 129, 224, 224, 246, 246, 253, 253]}, "dispersion_cm-1": {"(ζ, 0, 0)": {"ζ = 0": [0, 0, 0, 57, 58, 61, 62, 68, 68, 72, 78, 79, 81, 83, 83, 89, 91, 93, 96, 104, 111, 112, 129, 129, 218, 224, 228, 245, 257, 265], "ζ = 1/2*": [36, 39, 39, 43, 51, 57, 59, 59, 72, 76, 79, 81, 83, 88, 91, 91, 92, 94, 95, 105, 107, 112, 114, 138, 218, 224, 229, 242, 257, 268], "ζ = 1": [27, 27, 34, 51, 53, 55, 66, 67, 70, 78, 79, 82, 82, 84, 87, 88, 89, 90, 98, 100, 101, 104, 114, 136, 218, 224, 228, 253, 255, 268]}, "(0, ζ, 0)": {"ζ = 0": [0, 0, 0, 57, 58, 61, 62, 68, 71, 72, 78, 79, 81, 81, 83, 84, 89, 91, 93, 110, 111, 112, 129, 129, 218, 224, 228, 249, 253, 265], "ζ = 1/2*": [18, 19, 42, 43, 57, 57, 61, 69, 69, 76, 77, 81, 81, 84, 85, 88, 89, 90, 91, 106, 107, 113, 116, 135, 218, 224, 229, 252, 253, 267], "ζ = 1": [27, 27, 34, 51, 53, 55, 66, 67, 70, 78, 79, 82, 82, 84, 87, 88, 89, 90, 98, 100, 101, 104, 114, 136, 218, 224, 228, 253, 255, 268]}, "(0, 0, ζ)": {"ζ = 0": [0, 0, 0, 57, 58, 61, 62, 68, 68, 72, 78, 79, 81, 81, 83, 89, 91, 93, 104, 110, 111, 111, 112, 129, 218, 228, 243, 245, 249, 265], "ζ = 1/2*": [37, 40, 53, 55, 57, 61, 62, 68, 70, 74, 75, 77, 80, 84, 89, 90, 94, 95, 95, 96, 102, 107, 127, 131, 224, 224, 247, 247, 249, 254], "ζ = 1": [27, 27, 34, 51, 53, 55, 66, 67, 70, 78, 79, 82, 82, 84, 87, 88, 89, 90, 98, 100, 101, 104, 114, 136, 218, 224, 228, 253, 255, 268]}}, "density_of_states": {"bin_width_cm-1": 20, "percent_of_modes": [0, 5, 15, 18, 24, 12, 5, 0, 0, 0, 2, 7, 9, 2]}, "mean_frequency_cm-1": 112, "mean_frequency_by_element_cm-1": {"Ba": 74, "Mg": 227, "Sb": 92}, "debye_temperature_of_the_mean_frequency_K": 214, "widest_gap_cm-1": 80, "branch_groups": [{"branches": 24, "range_cm-1": [0, 138], "kinetic_energy_percent": {"Ba": 49, "Sb": 48}}, {"branches": 6, "range_cm-1": [218, 269], "kinetic_energy_percent": {"Mg": 92}}], "zero_point_energy_meV_per_atom": 20.7, "vibrational_free_energy_meV_per_atom": {"50 K": 19, "100 K": 11, "200 K": -18, "298 K": -60, "600 K": -230, "1000 K": -517}, "vibrational_entropy_J_per_K_mol_atoms": {"50 K": 8.8, "100 K": 20.4, "200 K": 35.5, "298 K": 45.0, "600 K": 62.2, "1000 K": 74.9}, "isochoric_heat_capacity_J_per_K_mol_atoms": {"50 K": 13.4, "100 K": 19.8, "200 K": 23.3, "298 K": 24.2, "600 K": 24.7, "1000 K": 24.9}, "isochoric_specific_heat_at_298_K_J_per_g_K": 0.223, "mean_on_site_force_constant_N_per_m": {"Ba": 50, "Mg": 77, "Sb": 71}, "rms_displacement_along_one_axis_at_298_K_Å": {"Ba": 0.124, "Mg": 0.117, "Sb": 0.116}, "rms_displacement_along_one_axis_at_0_K_Å": {"Ba": 0.044, "Mg": 0.06, "Sb": 0.043}, "rms_displacement_by_axis_at_298_K_Å": {"Ba": {"a": 0.131, "b": 0.122, "c": 0.119}, "Mg": {"a": 0.115, "b": 0.123, "c": 0.113}, "Sb": {"a": 0.125, "b": 0.114, "c": 0.107}}}, "ground_state": {"method": "r²SCAN+rVV10", "program": "dft", "energy_above_hull_meV_per_atom": 0, "magnetic_order": "none"}, "notes_on_the_results": {"notes": ["The optical frequencies at Γ are without the shift of the longitudinal modes, which takes none above the highest.", "The zone's boundary is listed only where a wave doubles the cell. The softest mode there has 55% of its kinetic energy on Sb and 40% on Ba, and moves the atoms mostly along a."]}, "run_times": {"this_property": ["r²SCAN+rVV10 single point (10 atoms, 128 k-points): 21 s on 4 vCPUs (AMD EPYC).", "r²SCAN+rVV10 single point, 41 runs: from 14 s (10 atoms, 128 k-points) to 44 s (20 atoms, 64 k-points) on 16 vCPUs (AMD EPYC), summing to 21 min.", "r²SCAN DFPT permittivity and Born charges with their ground state (10 atoms, 72 k-points, 324-point k-mesh for the density and further k-points of its own for the field's response): 2.5 min on 16 vCPUs (AMD EPYC).", "phonopy, phonon spectrum and thermal properties from given force constants (10 atoms): 3 s on 4 vCPUs (AMD EPYC).", "phonopy, phonon density of states from given force constants (10 atoms): 3 s on 4 vCPUs (AMD EPYC).", "phonopy, phonon dispersion from given force constants (10 atoms): 2 s on 4 vCPUs (AMD EPYC).", "Together these used 6.2 vCPU-hours."]}}